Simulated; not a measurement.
{"formula": "La3Au2In9", "space_group": "Immm", "property": "orbital make-up of the electronic states", "method": {"name": "r²SCAN, with Löwdin's projections of the states", "program": "our DFT code", "known_error": "In our tests on 61 crystals, our DFT code and VASP agreed within 0.05 eV on a centre and 1 point on a share nine times in ten, but another choice of orbitals often changes a share by 10 to 60% of itself, and typically moves a centre by 0.1 eV, or by 0.3 for an early metal's d and 0.7 for a metal's p."}, "notes": ["Our DFT code projects the states on free atoms' orbitals, made orthogonal by Löwdin's method, and our own script averages over energy, so counts and shares are approximate.", "A shell's centre is the mean energy of the middle 80% of its filled states, over all its element's atoms, and its marks are the means around their 10% and 90% points. Its count includes its share of the bonds, so a formally empty shell has one too.", "Energies are from the Fermi level, and states are counted down to −12 eV, or −17 for La 5d, In 5s and In 5p. A shell may have gaps between its marks, so its centre is a mean and needn't be a level. Weight in a distant band can pull a mark far out, and the centre too.", "Densities of states are of both spins, and are converged to about 5%, except beside narrow peaks and in dips. Those at the Fermi level are averaged over about 0.1 eV, so beside a steep edge they take in its tail.", "The rest of the states lies in shells that aren't named, such as most elements' outer s, or in no orbital, as between the atoms. Most metals' empty p shells aren't projected on, so their neighbours' counts and shares take in part of that weight.", "The d shell of La is wide enough to take in part of the neighbours' states, so its weight in the filled states and at the Fermi level can be too high.", "The f shell of La is empty in the free atom, so its count is mixed in from other states, and its weight in the filled states and at the Fermi level depends much on the projection.", "These states are calculated without spin–orbit coupling, which would split Au 5d and In 5p."], "values": {"filled_shells": {"La 5d": {"electrons_per_atom": 2.2, "centre_eV": -2.09, "lower_mark_eV": -6.3, "upper_mark_eV": -0.3}, "La 4f": {"electrons_per_atom": 0.1, "centre_eV": -1.54, "lower_mark_eV": -4.6, "upper_mark_eV": -0.2}, "Au 5d": {"electrons_per_atom": 9.6, "centre_eV": -4.94, "lower_mark_eV": -5.9, "upper_mark_eV": -3.8}, "In 5s": {"electrons_per_atom": 1.1, "centre_eV": -5.89, "lower_mark_eV": -8.6, "upper_mark_eV": -2.0}, "In 5p": {"electrons_per_atom": 2.1, "centre_eV": -3.07, "lower_mark_eV": -7.1, "upper_mark_eV": -0.8}}, "states_at_the_fermi_level_per_eV_per_atom": 0.34, "mean_states_per_eV_per_atom_in_ranges_from_the_fermi_level": {"−1.5 to 0 eV": 0.49, "−0.3 to 0 eV": 0.36, "0 to 0.3 eV": 0.35, "0 to 1.5 eV": 0.64}, "shares_at_the_fermi_level_percent": {"La 5d": 40, "In 5p": 33, "In 5s": 11, "La 4f": 6, "Au 5d": 3, "the rest": 7}, "states_at_the_fermi_level_per_eV_per_atom_of_its_element": {"La 5d": 0.63, "La 4f": 0.09, "Au 5d": 0.073, "In 5s": 0.057, "In 5p": 0.18}}, "structure": {"cell": {"a": 4.701, "b": 11.326, "c": 13.471}, "sites": [["La", "2a", 0, 0, 0], ["La", "4i", 0, 0, 0.3225], ["Au", "4h", 0, 0.2032, 0.5], ["In", "2d", 0.5, 0, 0.5], ["In", "8l", 0, 0.2774, 0.1322], ["In", "8l", 0, 0.3738, 0.3405]], "relaxed_in": "r²SCAN", "starting_structure": "a guess, made by putting other elements into a known structure and scaling its cell"}, "ground_state": {"method": "r²SCAN", "program": "our DFT code", "energy_above_hull_meV_per_atom": 35, "magnetic_order": "none"}, "notes_on_the_results": {"notes": ["Within 1.5 eV of the Fermi level the density of states, per eV and atom and averaged over about 0.1 eV, is highest (1.84) at the upper end of that range. Within 1.5 eV of the Fermi level it is lowest (0.34) at +0.30 eV."]}, "run_times": {"this_property": ["Our DFT code, r²SCAN single point with density of states (14 atoms, 8×8×8 k-mesh, 15×15×15 k-mesh for the density of states): 85 s on 16 vCPUs (AMD EPYC)."]}}